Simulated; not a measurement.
{"series": "Single impacts of Ar at 50 eV on Si₀.₅Ge₀.₅(100), at 75° from the normal, aimed at point 2 of an evenly scattered sequence", "what_changes": "the surface's ending or coverage, and with it the atoms at the aim", "about": "These values are gathered from the members' own records, and the series may have further members that aren't given here. A pair of members is compared in the methods that have both. The methods disagree on it if two put it in opposite orders, each by more than any stated margin, and it's otherwise too close to tell if one is within that margin. Signs are counted likewise. A percentage is null where the mean size is within the margin. Agreement between methods doesn't show that they're right.", "quantities": [{"quantity": "the share of its energy that the projectile takes away, in %", "methods_and_checks": ["Each value is from one trajectory of a neutral atom into a slab at rest, by Born–Oppenheimer dynamics in VASP in the functional that is named. It hasn't been checked against measurements. The periodic cells are small, which can change what leaves and the damage. Such cells were tested against much larger ones with Ar, on a learned potential. Where either cell lost an atom off its top, both lost as many in about 70%. The counts of broken bonds differed by 28% of their mean. Bonds are judged by distance."], "members": [{"member": "Si₀.₅Ge₀.₅(100)-(2×1), with one Cl on each dimer atom", "note": "In r²SCAN: The Ar is reflected, and keeps 43.10 eV (86.2% of its energy). Nothing else leaves within 596 fs. No bond is left broken or new. Its own record lists a doubt.", "r²SCAN": 86.2}, {"member": "bare Si₀.₅Ge₀.₅(100), with buckled dimers (p(2×2))", "note": "In r²SCAN: The Ar is reflected, and keeps 47.57 eV (95.1% of its energy). Nothing else leaves within 264 fs. No bond is left broken or new. Its own record lists a doubt.", "r²SCAN": 95.1}]}, {"quantity": "the projectile's greatest depth beneath the top layer of Si and Ge atoms, in Å", "methods_and_checks": ["Each value is from one trajectory of a neutral atom into a slab at rest, by Born–Oppenheimer dynamics in VASP in the functional that is named. It hasn't been checked against measurements. That layer's height is the one above which the slab at rest has about one such atom per 30 Å²."], "members": [{"member": "Si₀.₅Ge₀.₅(100)-(2×1), with one Cl on each dimer atom", "note": "Its highest Si, which is bonded to 3 Ge and 1 Cl, lies 0.0 Å above that layer, and its highest atom of any kind 2.1 Å. Its own record lists a doubt.", "r²SCAN": -2.89}, {"member": "bare Si₀.₅Ge₀.₅(100), with buckled dimers (p(2×2))", "note": "Its highest Ge, which is bonded to 2 Ge and 1 Si, lies 0.9 Å above that layer, and its highest atom of any kind 0.9 Å. Its own record lists a doubt."}]}, {"quantity": "the greatest kinetic energy of any of the slab's atoms, in eV", "methods_and_checks": ["Each value is from one trajectory of a neutral atom into a slab at rest, by Born–Oppenheimer dynamics in VASP in the functional that is named. It hasn't been checked against measurements."], "members": [{"member": "Si₀.₅Ge₀.₅(100)-(2×1), with one Cl on each dimer atom", "note": "Its own record lists a doubt.", "r²SCAN": 3.53}, {"member": "bare Si₀.₅Ge₀.₅(100), with buckled dimers (p(2×2))", "note": "Its own record lists a doubt.", "r²SCAN": 0.98}]}, {"quantity": "the potential energy at the step with the greatest force on the projectile, in eV", "methods_and_checks": ["Single points in VASP on structures from one r²SCAN trajectory for each member, counted from the slab at rest and the projectile far away. All the methods share those structures, and what an impact leaves is partly chance, so their agreement doesn't make a jump between members a trend. No such energy has been checked against a measurement."], "members": [{"member": "Si₀.₅Ge₀.₅(100)-(2×1), with one Cl on each dimer atom", "note": "Its own record lists a doubt.", "r²SCAN": 7.02, "r²SCAN+rVV10": 6.88, "PBEsol": 6.34, "RPBE": 7.43}, {"member": "bare Si₀.₅Ge₀.₅(100), with buckled dimers (p(2×2))", "note": "Its own record lists a doubt.", "r²SCAN": 5.45, "r²SCAN+rVV10": 5.27, "PBEsol": 5.01, "RPBE": 6.01}], "agreement": {"margin": 0.2, "all methods": {"on_each_member's_sign": {"agree": 2, "disagree": 0}, "on_each_pair's_order": {"agree": 1, "disagree": 0}}, "r²SCAN+rVV10 against r²SCAN": {"on_each_member's_sign": {"agree": 2, "disagree": 0}, "on_each_pair's_order": {"agree": 1, "disagree": 0}, "mean_difference": -0.16, "mean_absolute_difference_as_percent_of_the_mean_size": 2.6, "mean_absolute_difference_in_changes_between_members_as_percent_of_their_mean_size": 2.5}, "PBEsol against r²SCAN": {"on_each_member's_sign": {"agree": 2, "disagree": 0}, "on_each_pair's_order": {"agree": 1, "disagree": 0}, "mean_difference": -0.56, "mean_absolute_difference_as_percent_of_the_mean_size": 9.0, "mean_absolute_difference_in_changes_between_members_as_percent_of_their_mean_size": 15.3}, "RPBE against r²SCAN": {"on_each_member's_sign": {"agree": 2, "disagree": 0}, "on_each_pair's_order": {"agree": 1, "disagree": 0}, "mean_difference": 0.485, "mean_absolute_difference_as_percent_of_the_mean_size": 7.8, "mean_absolute_difference_in_changes_between_members_as_percent_of_their_mean_size": 9.6}}}]}